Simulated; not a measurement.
{"formula": "Y11Ni4Ge6", "space_group": "C2/m", "property": "orbital make-up of the electronic states", "method": {"name": "r²SCAN, with Löwdin's projections of the states", "program": "our DFT code", "known_error": "In our tests on 61 crystals, our DFT code and VASP agreed within 0.05 eV on a centre and 1 point on a share nine times in ten, but another choice of orbitals often changes a share by 10 to 60% of itself, and typically moves a centre by 0.1 eV, or by 0.3 for an early metal's d and 0.7 for a metal's p."}, "notes": ["Our DFT code projects the states on free atoms' orbitals, made orthogonal by Löwdin's method, and our own script averages over energy, so counts and shares are approximate.", "A shell's centre is the mean energy of the middle 80% of its filled states, over all its element's atoms, and its marks are the means around their 10% and 90% points. Its count includes its share of the bonds, so a formally empty shell has one too.", "Energies are from the Fermi level, and states are counted down to −12 eV, or −17 for Y 4d, Ge 4s and Ge 4p. A shell may have gaps between its marks, so its centre is a mean and needn't be a level. Weight in a distant band can pull a mark far out, and the centre too.", "Densities of states are of both spins, and are converged to about 5%, except beside narrow peaks and in dips. Those at the Fermi level are averaged over about 0.1 eV, so beside a steep edge they take in its tail.", "The rest of the states lies in shells that aren't named, such as most elements' outer s, or in no orbital, as between the atoms. Most metals' empty p shells aren't projected on, so their neighbours' counts and shares take in part of that weight.", "The d shell of Y is wide enough to take in part of the neighbours' states, so its weight in the filled states and at the Fermi level can be too high."], "structure": {"cell": {"a": 17.553, "b": 4.177, "c": 13.446, "beta": 105.9}, "sites": [["Y", "2a", 0, 0, 0], ["Y", "4i", 0.0945, 0, 0.2853], ["Y", "4i", 0.1402, 0, 0.8498], ["Y", "4i", 0.215, 0, 0.6014], ["Y", "4i", 0.3396, 0, 0.9074], ["Y", "4i", 0.4512, 0, 0.3755], ["Ni", "4i", 0.0593, 0, 0.4761], ["Ni", "4i", 0.2483, 0, 0.0497], ["Ge", "4i", 0.2625, 0, 0.2365], ["Ge", "4i", 0.3693, 0, 0.5498], ["Ge", "4i", 0.489, 0, 0.1507]], "relaxed_in": "r²SCAN", "starting_structure": "a guess, made by putting other elements into another crystal's structure, and relaxing or resizing it with learned potentials"}, "values": {"filled_shells": {"Y 4d": {"electrons_per_atom": 2.0, "centre_eV": -1.9, "lower_mark_eV": -5.7, "upper_mark_eV": -0.3}, "Ni 3d": {"electrons_per_atom": 8.8, "centre_eV": -1.92, "lower_mark_eV": -2.8, "upper_mark_eV": -0.8}, "Ge 4s": {"electrons_per_atom": 1.4, "centre_eV": -8.42, "lower_mark_eV": -9.0, "upper_mark_eV": -6.4}, "Ge 4p": {"electrons_per_atom": 3.3, "centre_eV": -2.13, "lower_mark_eV": -3.7, "upper_mark_eV": -0.7}}, "states_at_the_fermi_level_per_eV_per_atom": 0.58, "mean_states_per_eV_per_atom_in_ranges_from_the_fermi_level": {"−1.5 to 0 eV": 0.9, "−0.3 to 0 eV": 0.7, "0 to 0.3 eV": 0.49, "0 to 1.5 eV": 0.66}, "shares_at_the_fermi_level_percent": {"Y 4d": 53, "Ni 3d": 22, "Ge 4p": 15, "the rest": 10}, "states_at_the_fermi_level_per_eV_per_atom_of_its_element": {"Y 4d": 0.58, "Ni 3d": 0.66, "Ge 4s": 0.009, "Ge 4p": 0.3}}, "ground_state": {"method": "r²SCAN", "program": "our DFT code", "energy_above_hull_meV_per_atom": 2, "magnetic_order": "none"}, "notes_on_the_results": {"notes": ["Within 1.5 eV of the Fermi level the density of states, per eV and atom and averaged over about 0.1 eV, is highest (1.39) at −1.15 eV. Within 1.5 eV of the Fermi level it is lowest (0.47) at +0.25 eV."]}, "run_times": {"this_property": ["Our DFT code, r²SCAN single point with density of states (21 atoms, 243 k-points, 1,280-point k-mesh for the density of states): 5.7 min on 16 vCPUs (Intel Xeon)."]}}